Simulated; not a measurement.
{"material": "R-3m SrNiF₆(10-10) on Fm-3m LaP(100)", "family": "junctions of semiconductors and insulators", "design": {"substrate": "LaP", "film": "SrNiF6", "fit": 1}, "method": "One abrupt interface between two stoichiometric slabs in vacuum, at 0 K, with the film strained to the substrate. Indices are on the axes of each space group's standard setting. Each crystal was relaxed beforehand in r²SCAN+rVV10 in VASP. The learned potential PET-MAD ranked its faces and endings, and with D3 chose the arrangement, and but for magnetic metals and some other magnets set the film's thinning and inner displacements and each slab's far face, which DFT holds as they are. r²SCAN+rVV10 in our DFT code (PAW, 480 eV, dipole correction) relaxed up to 6 Å on each side of the interface, and the same atoms of each slab alone, for up to three pairs of endings. The values are those of the pair with the highest work of separation less the cost of its two cuts, which is the potential's less what the bare slabs gain in DFT. Band edges are those of the unstrained bulk crystals in HSE06, plus any spin–orbit shift from r²SCAN in VASP, lined up by the atoms' potentials in each slab's middle, and followed to the interface along any field there.", "check_against_measurements": {"summary": "The valence offsets were compared with published measurements on 103 pairs, whatever face was measured, and the conduction offsets on 40, many of them derived from measured gaps. They were 0.91 and 0.93 eV off (root mean square). Half of the valence offsets were within 0.38 eV, but 19 missed by over 1 eV, and the worst by 3.9 eV. Sorted afterwards, those with a face that is said to be made neutral by a partly filled plane, or with a warning of a field, did no better than predicting no change, and those with a gap of over 6 eV were about 1.2 eV off. The work and the dipole are unchecked. About a fifth of the library was added after this comparison: most of its magnets, ordered alloys and semimetals, every crystal of over 24 atoms, and those with Pr, Nd or a noble gas.", "properties": {"valence offset": {"bar": "missed, with a mean error in a change of 0.92 eV, against a bar of 0.35 and 1.76 for predicting no change", "least_change_taken_as_resolved": "0.95 eV"}, "conduction offset": {"bar": "missed, with a mean error in a change of 0.70 eV, against a bar of 0.35 and 1.42 for predicting no change", "least_change_taken_as_resolved": "0.95 eV"}}}, "known_limit": "Our DFT code often warns that a k-mesh, which is shifted off Γ, lacks the crystal's symmetry. For 107 bulk crystals with that warning, the HSE06 gaps were within 0.1 eV of VASP's. Its effect on the slabs is untested.", "warnings": ["Nothing tests how far the two crystals would react in time, or whether this interface could be grown. Other faces, endings or oxygen contents can give very different values."], "caution": "Some of these results are doubtful; see the notes after them.", "substrate": {"formula": "LaP", "space_group": "Fm-3m", "lattice_lengths_A": [6.05, 6.05, 6.05], "face": "(100)", "cells_in_the_ending": 1, "outer_planes_before_relaxing": "LaP, LaP at 3.0 Å", "on_the_relaxed_bare_face": "each element's outermost atom lies at a depth of 0.0 Å for P and 0.0 Å for La", "hse06_gap_eV": 0.07, "r2scan_rvv10_gap_without_spin_orbit_coupling_eV": 0.05, "spin_orbit_coupling_included": true, "bare_ionisation_energy_eV": 3.99, "bare_electron_affinity_eV": 3.91}, "film": {"formula": "SrNiF6", "space_group": "R-3m", "lattice_lengths_A": [7.042, 7.042, 6.602], "face": "(10-10)", "cells_in_the_ending": 1, "outer_planes_before_relaxing": "F, F₂ at 0.7 Å, SrNi at 1.4 Å, F₃ at 2.1 Å (the cut goes through a plane of F₃, and leaves it partly filled, with F)", "on_the_relaxed_bare_face": "each element's outermost atom lies at a depth of 0.0 Å for F, 1.3 Å for Ni and 1.5 Å for Sr", "note": "The lattice lengths are the unstrained crystal's, and the bare levels the strained film's.", "hse06_gap_eV": 3.84, "r2scan_rvv10_gap_without_spin_orbit_coupling_eV": 2.03, "spin_orbit_coupling_included": true, "bare_ionisation_energy_eV": 10.9, "bare_electron_affinity_eV": 7.07}, "fit": "2 cells of SrNiF₆(10-10) on 5 of LaP(100), with [1-21-3] along [01-3], in 91.5 Å² and 224 atoms; the film is strained by +2.5% and −4.0% in the plane and +1.8% along its normal", "values": {"valence_offset_eV": -3.52, "conduction_offset_eV": 0.24, "work_of_separation_J_per_m2": 3.22, "shortest_distance_across_A": 2.14, "interface_dipole_eV": 3.39, "alignment": "straddling (type I), with the lower conduction edge in LaP and the higher valence edge in LaP"}, "standard_errors": {"valence_offset_eV": 0.2, "conduction_offset_eV": 0.2, "interface_dipole_eV": 0.2}, "definitions": {"valence_offset_eV": "The film's valence edge less the substrate's.", "conduction_offset_eV": "The film's conduction edge less the substrate's.", "work_of_separation_J_per_m2": "The energy to part the interface into two relaxed slabs, with the film still strained.", "shortest_distance_across_A": "The shortest distance between an atom of the substrate and one of the film.", "interface_dipole_eV": "How far joining raises the film's levels against the substrate's, from where a common vacuum level puts them.", "standard_errors": "Rough allowances for tied endings, a field in a slab, charge in r²SCAN's bands or a semimetal's gap on the k-mesh. They aren't statistical, and leave out the method's own error."}, "search": ["the learned potential PET-MAD, with D3's dispersion, relaxed 32 placings, and has a work of separation of 3.19 J/m² for this one", "LaP ends, before relaxing and in one cell of its face, in LaP, LaP at 3.0 Å", "SrNiF₆ ends, before relaxing and in one cell of its face, in F, F₂ at 0.7 Å, SrNi at 1.4 Å, F₃ at 2.1 Å (the cut goes through a plane of F₃, and leaves it partly filled, with F)"], "other_endings": [], "bonding": "shortest distance across 2.14 Å (F–La, the film's atom first); contacts within 1.17 times their covalent radii and 0.7 Å of both atoms' shortest: F–La 17.5 per nm² at 2.14–2.57 Å, Ni–P 1.1 per nm² at 2.23 Å", "structure": {"cell_A": [[4.278, 8.556, 0.0], [-8.556, 4.278, 0.0], [0.0, 0.0, 56.0]], "symbols": "La P La P La P La P La P La P La P La P La P La P La P La P La P La P La P La P La P La P La P La P La P La P La P La P La P La P La P La P La P La P La P La P La P La P La P La P La P La P La P La P F F F Sr Ni F F F F F F Sr Ni F F F F F F Sr Ni F F F F F F Sr Ni F F F F F F Sr Ni F F F F F F Sr Ni F F F F F F Sr Ni F F F F F F Sr Ni F F F F F F Sr Ni F F F F F F Sr Ni F F F F F F Sr Ni F F F F F F Sr Ni F F F F F F Sr Ni F F F F F F Sr Ni F F F F F F Sr Ni F F F F F F Sr Ni F F F F F F Sr Ni F F F F F F Sr Ni F F F", "substrate_atoms": 80, "positions_from_the_learned_potential_A": [[-2.14, 6.43, 6.72], [-4.28, 4.29, 6.67], [-4.28, 4.29, 9.67], [-2.14, 6.42, 9.63], [-2.14, 6.42, 12.65], [-4.28, 4.28, 12.65], [-4.28, 4.28, 15.67], [-2.14, 6.42, 15.67], [-2.14, 6.42, 18.7], [-4.28, 4.28, 18.7], [-4.28, 4.28, 21.72], [-2.14, 6.42, 21.72], [-2.12, 6.35, 24.82], [-4.3, 4.22, 24.75], [-3.88, 4.07, 28.42], [-2.02, 6.26, 27.56], [-2.14, 10.71, 6.72], [-4.28, 8.56, 6.67], [-4.28, 8.56, 9.67], [-2.14, 10.7, 9.63], [-2.14, 10.69, 12.65], [-4.28, 8.56, 12.65], [-4.28, 8.56, 15.67], [-2.14, 10.69, 15.67], [-2.14, 10.69, 18.7], [-4.28, 8.56, 18.7], [-4.28, 8.56, 21.72], [-2.14, 10.69, 21.72], [-2.1, 10.7, 24.64], [-4.32, 8.58, 24.65], [-4.08, 7.85, 29.59], [-4.17, 9.49, 26.63], [-6.41, 6.43, 6.72], [-0.0, 0.01, 6.67], [0.0, 0.01, 9.67], [-6.42, 6.42, 9.63], [-6.42, 6.42, 12.65], [0.0, 0.0, 12.65], [0.0, 0.0, 15.67], [-6.42, 6.42, 15.67], [-6.42, 6.42, 18.7], [0.0, 0.0, 18.7], [0.0, 0.0, 21.72], [-6.42, 6.42, 21.72], [-6.45, 6.37, 24.78], [-4.22, 12.78, 24.62], [-3.98, 12.58, 27.69], [-6.36, 6.3, 27.6], [2.14, 6.43, 6.72], [-0.0, 4.29, 6.67], [0.0, 4.29, 9.67], [2.13, 6.42, 9.63], [2.14, 6.42, 12.65], [0.0, 4.28, 12.65], [0.0, 4.28, 15.67], [2.14, 6.42, 15.67], [2.14, 6.42, 18.7], [0.0, 4.28, 18.7], [0.0, 4.28, 21.72], [2.14, 6.42, 21.72], [2.14, 6.45, 24.7], [0.04, 4.28, 24.67], [0.08, 4.13, 27.87], [2.59, 6.01, 27.58], [-2.14, 2.15, 6.72], [-0.0, 8.56, 6.67], [0.0, 8.56, 9.67], [-2.14, 2.14, 9.63], [-2.14, 2.14, 12.65], [0.0, 8.56, 12.65], [0.0, 8.56, 15.67], [-2.14, 2.14, 15.67], [-2.14, 2.14, 18.7], [0.0, 8.56, 18.7], [0.0, 8.56, 21.72], [-2.14, 2.14, 21.72], [-2.13, 2.13, 24.73], [-0.04, 8.55, 24.77], [0.07, 8.43, 28.0], [-1.74, 1.81, 27.44], [-7.25, 5.83, 49.33], [1.04, 6.24, 48.78], [-3.36, 11.89, 48.66], [0.65, 3.69, 47.75], [-6.81, 4.74, 48.0], [-3.3, 4.68, 47.18], [0.24, 1.07, 47.19], [0.49, 8.3, 47.31], [-1.46, 2.97, 46.74], [-3.72, 2.23, 46.62], [-6.39, 3.72, 46.57], [2.5, 8.88, 45.79], [-2.88, 3.59, 45.86], [0.63, 3.54, 45.13], [-4.31, 4.18, 45.01], [-2.0, 4.94, 45.13], [0.37, 8.32, 44.53], [0.25, 1.08, 44.44], [-2.46, 2.48, 44.52], [-0.01, 5.73, 43.74], [1.05, 2.5, 43.73], [2.43, 8.87, 43.07], [-0.44, 3.08, 42.98], [-0.32, 10.36, 43.02], [-4.22, 11.56, 42.43], [2.08, 6.42, 42.39], [-7.09, 5.77, 42.33], [-2.51, 2.5, 41.67], [2.84, 7.85, 41.67], [-0.07, 5.66, 41.0], [1.34, 8.43, 40.91], [-0.68, 0.73, 40.95], [-0.3, 10.49, 40.36], [-0.41, 3.21, 40.32], [3.25, 6.84, 40.26], [-7.14, 5.71, 39.6], [0.34, 4.65, 39.6], [-2.56, 2.45, 38.93], [-1.15, 5.22, 38.84], [-5.31, 3.94, 38.88], [-0.66, 0.86, 38.29], [1.37, 8.56, 38.25], [0.75, 3.63, 38.19], [-3.22, 4.64, 37.53], [-2.15, 1.44, 37.53], [-7.2, 5.66, 36.86], [-3.65, 2.01, 36.77], [-1.39, 2.87, 36.81], [1.12, 6.21, 36.22], [-3.27, 11.77, 36.18], [2.55, 8.96, 36.1], [0.67, 3.57, 35.76], [-6.77, 4.63, 35.45], [-3.1, 4.65, 34.65], [0.31, 0.9, 34.55], [0.43, 8.27, 34.82], [-1.11, 3.12, 33.74], [-3.6, 2.31, 33.94], [-6.37, 3.51, 34.09], [2.33, 8.98, 33.57], [-2.8, 3.71, 33.17], [-7.29, 6.41, 31.6], [-4.35, 4.49, 32.52], [-2.02, 5.14, 32.42], [0.32, 8.69, 32.16], [-7.99, 4.73, 29.91], [-2.53, 2.73, 31.7], [-6.53, 3.92, 31.8], [-0.85, 8.78, 30.86], [-0.83, 4.14, 29.89], [0.25, 10.41, 29.19], [0.1, 7.43, 30.03], [-0.83, 7.96, 49.33], [-5.38, 4.1, 48.78], [-1.22, 5.47, 48.66], [-1.49, 10.11, 47.75], [-0.39, 6.88, 48.0], [3.11, 6.82, 47.18], [-1.9, 7.49, 47.19], [-5.92, 6.16, 47.31], [-3.6, 9.39, 46.74], [-5.86, 8.64, 46.62], [0.03, 5.86, 46.57], [-3.92, 6.74, 45.79], [-5.01, 10.0, 45.86], [-1.51, 9.95, 45.13], [2.11, 6.32, 45.01], [-4.14, 11.36, 45.13], [-6.04, 6.18, 44.53], [-1.89, 7.5, 44.44], [-4.6, 8.9, 44.52], [-6.42, 3.59, 43.74], [-1.09, 8.92, 43.73], [-3.99, 6.73, 43.07], [-2.58, 9.5, 42.98], [1.82, 3.94, 43.02], [-2.09, 5.14, 42.43], [-4.33, 4.28, 42.39], [-0.68, 7.91, 42.33], [-4.65, 8.92, 41.67], [-3.58, 5.71, 41.67], [-6.48, 3.52, 41.0], [-5.07, 6.29, 40.91], [-2.82, 7.15, 40.95], [1.84, 4.07, 40.36], [-2.55, 9.63, 40.32], [-3.17, 4.7, 40.26], [-0.72, 7.85, 39.6], [-1.8, 11.06, 39.6], [-4.7, 8.87, 38.93], [-3.29, 11.64, 38.84], [1.1, 6.08, 38.88], [-2.8, 7.28, 38.29], [-5.05, 6.42, 38.25], [-1.39, 10.05, 38.19], [3.2, 6.78, 37.53], [-4.29, 7.85, 37.53], [-0.78, 7.8, 36.86], [-5.79, 8.43, 36.77], [-3.53, 9.29, 36.81], [-5.29, 4.07, 36.22], [-1.13, 5.35, 36.18], [-3.91, 6.82, 36.1], [-1.44, 10.0, 35.67], [-0.36, 6.8, 35.47], [3.02, 6.69, 34.44], [-1.8, 7.46, 34.61], [-6.0, 6.04, 34.63], [-3.66, 9.43, 33.68], [-6.06, 8.47, 33.43], [0.09, 5.73, 34.1], [-3.87, 6.84, 33.64], [-5.14, 10.08, 32.93], [-1.64, 10.21, 31.5], [1.9, 6.37, 32.17], [-4.42, 11.73, 32.32], [-4.45, 5.52, 30.09], [-2.8, 7.42, 31.32], [-4.7, 9.29, 31.31], [0.3, 4.49, 32.04], [-7.14, 6.37, 29.72], [-1.92, 8.99, 29.29], [1.9, 3.87, 29.78], [-6.14, 3.35, 28.66]], "relaxed_positions_A": [[-2.14, 6.43, 6.72], [-4.28, 4.29, 6.67], [-4.28, 4.29, 9.67], [-2.14, 6.42, 9.63], [-2.14, 6.42, 12.65], [-4.28, 4.28, 12.65], [-4.28, 4.28, 15.67], [-2.14, 6.42, 15.67], [-2.14, 6.42, 18.7], [-4.28, 4.28, 18.7], [-4.28, 4.28, 21.72], [-2.14, 6.42, 21.72], [-2.12, 6.39, 24.7], [-4.27, 4.33, 24.71], [-4.31, 4.34, 28.02], [-2.78, 7.04, 27.5], [-2.14, 10.71, 6.72], [-4.28, 8.56, 6.67], [-4.28, 8.56, 9.67], [-2.14, 10.7, 9.63], [-2.14, 10.69, 12.65], [-4.28, 8.56, 12.65], [-4.28, 8.56, 15.67], [-2.14, 10.69, 15.67], [-2.14, 10.69, 18.7], [-4.28, 8.56, 18.7], [-4.28, 8.56, 21.72], [-2.14, 10.69, 21.72], [-2.15, 10.75, 24.74], [-4.28, 8.53, 24.53], [-4.34, 7.85, 29.95], [-3.7, 8.84, 26.6], [-6.41, 6.43, 6.72], [-0.0, 0.01, 6.67], [0.0, 0.01, 9.67], [-6.42, 6.42, 9.63], [-6.42, 6.42, 12.65], [0.0, 0.0, 12.65], [0.0, 0.0, 15.67], [-6.42, 6.42, 15.67], [-6.42, 6.42, 18.7], [0.0, 0.0, 18.7], [0.0, 0.0, 21.72], [-6.42, 6.42, 21.72], [-6.46, 6.38, 24.79], [-4.33, 12.82, 24.75], [-4.56, 12.8, 27.78], [-6.69, 6.17, 27.62], [2.14, 6.43, 6.72], [-0.0, 4.29, 6.67], [0.0, 4.29, 9.67], [2.13, 6.42, 9.63], [2.14, 6.42, 12.65], [0.0, 4.28, 12.65], [0.0, 4.28, 15.67], [2.14, 6.42, 15.67], [2.14, 6.42, 18.7], [0.0, 4.28, 18.7], [0.0, 4.28, 21.72], [2.14, 6.42, 21.72], [2.1, 6.42, 24.75], [0.01, 4.33, 24.8], [0.14, 4.2, 28.0], [3.17, 5.57, 27.57], [-2.14, 2.15, 6.72], [-0.0, 8.56, 6.67], [0.0, 8.56, 9.67], [-2.14, 2.14, 9.63], [-2.14, 2.14, 12.65], [0.0, 8.56, 12.65], [0.0, 8.56, 15.67], [-2.14, 2.14, 15.67], [-2.14, 2.14, 18.7], [0.0, 8.56, 18.7], [0.0, 8.56, 21.72], [-2.14, 2.14, 21.72], [-2.19, 2.18, 24.79], [-0.03, 8.57, 24.86], [-0.65, 9.25, 28.03], [-2.14, 2.18, 27.68], [-7.24, 5.75, 49.52], [1.05, 6.16, 48.97], [-3.35, 11.81, 48.84], [0.65, 3.61, 47.93], [-6.8, 4.66, 48.18], [-3.3, 4.6, 47.36], [0.25, 0.99, 47.38], [0.5, 8.22, 47.5], [-1.45, 2.89, 46.93], [-3.72, 2.15, 46.81], [-6.38, 3.65, 46.76], [2.5, 8.8, 45.98], [-2.87, 3.51, 46.05], [0.64, 3.46, 45.32], [-4.3, 4.11, 45.2], [-2.0, 4.86, 45.31], [0.38, 8.24, 44.72], [0.26, 1.0, 44.63], [-2.45, 2.41, 44.7], [-0.0, 5.65, 43.92], [1.05, 2.43, 43.92], [2.43, 8.79, 43.26], [-0.43, 3.0, 43.16], [-0.32, 10.28, 43.21], [-4.22, 11.48, 42.62], [2.09, 6.34, 42.58], [-7.09, 5.69, 42.52], [-2.5, 2.43, 41.86], [2.84, 7.78, 41.85], [-0.06, 5.58, 41.19], [1.35, 8.35, 41.09], [-0.67, 0.65, 41.14], [-0.3, 10.41, 40.55], [-0.41, 3.13, 40.51], [3.25, 6.76, 40.45], [-7.14, 5.64, 39.79], [0.35, 4.57, 39.78], [-2.56, 2.37, 39.12], [-1.15, 5.14, 39.02], [-5.31, 3.86, 39.07], [-0.65, 0.79, 38.48], [1.37, 8.48, 38.44], [0.76, 3.55, 38.38], [-3.21, 4.57, 37.72], [-2.15, 1.36, 37.71], [-7.19, 5.58, 37.05], [-3.64, 1.94, 36.95], [-1.39, 2.79, 37.0], [1.13, 6.13, 36.41], [-3.26, 11.69, 36.37], [2.55, 8.87, 36.32], [0.67, 3.49, 35.9], [-6.77, 4.57, 35.63], [-3.15, 4.54, 34.92], [0.32, 0.88, 34.81], [0.42, 8.2, 34.92], [-1.0, 3.06, 34.04], [-3.52, 2.19, 34.04], [-6.33, 3.45, 34.26], [2.42, 8.9, 33.75], [-2.72, 3.68, 33.41], [-7.38, 6.01, 31.64], [-4.31, 4.43, 32.67], [-1.95, 5.19, 32.81], [0.91, 8.7, 31.88], [-7.5, 4.26, 29.73], [-2.2, 2.86, 31.91], [-6.36, 3.5, 31.89], [-0.61, 8.78, 31.02], [-0.7, 4.9, 29.89], [-0.74, 11.22, 29.46], [0.14, 7.8, 29.6], [-0.82, 7.89, 49.52], [-5.37, 4.02, 48.97], [-1.21, 5.4, 48.84], [-1.49, 10.03, 47.93], [-0.39, 6.8, 48.18], [3.12, 6.74, 47.36], [-1.89, 7.41, 47.38], [-5.92, 6.08, 47.5], [-3.59, 9.31, 46.93], [-5.85, 8.56, 46.81], [0.03, 5.79, 46.76], [-3.91, 6.66, 45.98], [-5.01, 9.92, 46.05], [-1.5, 9.87, 45.32], [2.12, 6.24, 45.2], [-4.14, 11.28, 45.31], [-6.04, 6.1, 44.72], [-1.88, 7.42, 44.63], [-4.59, 8.82, 44.7], [-6.42, 3.52, 43.92], [-1.09, 8.84, 43.92], [-3.98, 6.65, 43.26], [-2.57, 9.42, 43.16], [1.82, 3.86, 43.21], [-2.08, 5.06, 42.62], [-4.33, 4.2, 42.58], [-0.67, 7.83, 42.52], [-4.64, 8.84, 41.86], [-3.57, 5.64, 41.85], [-6.48, 3.44, 41.19], [-5.07, 6.21, 41.09], [-2.81, 7.07, 41.14], [1.84, 3.99, 40.55], [-2.55, 9.55, 40.51], [-3.17, 4.62, 40.45], [-0.72, 7.77, 39.79], [-1.79, 10.98, 39.78], [-4.7, 8.79, 39.12], [-3.28, 11.56, 39.02], [1.11, 6.0, 39.07], [-2.79, 7.2, 38.48], [-5.04, 6.34, 38.44], [-1.38, 9.97, 38.38], [3.2, 6.7, 37.72], [-4.29, 7.78, 37.71], [-0.77, 7.72, 37.05], [-5.78, 8.35, 36.95], [-3.53, 9.21, 37.0], [-5.29, 3.99, 36.41], [-1.12, 5.27, 36.37], [-3.87, 6.73, 36.34], [-1.43, 9.92, 35.72], [-0.34, 6.72, 35.64], [2.92, 6.49, 34.61], [-1.8, 7.39, 34.82], [-6.03, 6.04, 34.86], [-3.65, 9.39, 33.8], [-5.98, 8.3, 33.27], [0.14, 5.64, 34.28], [-3.9, 6.72, 33.89], [-5.14, 10.06, 33.05], [-1.35, 9.81, 32.26], [1.87, 6.3, 32.3], [-4.39, 11.81, 32.6], [-4.64, 5.47, 29.99], [-3.23, 7.23, 31.68], [-4.61, 9.62, 31.34], [0.23, 4.34, 32.18], [-7.18, 6.08, 29.8], [-2.14, 9.01, 29.93], [1.66, 3.61, 30.0], [-5.94, 2.75, 27.07]], "largest_force_eV_per_A": 0.033}, "notes_on_the_results": {"warnings": ["r²SCAN all but closes LaP's gap, so its edges are less sure.", "The slab of SrNiF₆ carries a field, by which its levels are put 0.21 eV lower at the interface than in its middle. The values are less sure for that.", "SrNiF₆'s bare levels, and so the dipole, are those of its partly filled plane, and may be far from a real surface's. So may the line-up, where the crystals hardly bond.", "In r²SCAN's narrower gaps the two crystals' bands overlap, so charge that passes between them may make the offsets too small.", "The joined cell has rearranged, moving an atom of P in LaP by 2.7 Å and an atom of F in SrNiF₆ by 4.4 Å, and another search could end elsewhere.", "The crystals have begun to react or mix, and the values include that. These atoms have lost at least half of their shortest bonds to their own crystal, and are bonded to the other: 5 F of SrNiF₆ (from Ni to La) and 1 Ni of SrNiF₆ (from F to P)."]}, "run_times": ["structure search with the learned potential PET-MAD and D3 (224 atoms): 922 s on 16 vCPUs (AMD EPYC).", "r²SCAN+rVV10 potentials and edges of a bulk crystal in our DFT code, 2 runs (2 to 8 atoms): 5 to 7 s each on 16 vCPUs (AMD EPYC).", "HSE06 band edges of a bulk crystal in our DFT code, 2 runs (2 to 8 atoms): 6 to 7 s each on 16 vCPUs (AMD EPYC).", "r²SCAN+rVV10 relaxation of a slab in our DFT code, 3 runs (80 to 224 atoms): 55 to 2,135 s each on 16 vCPUs (AMD EPYC, Intel Xeon).", "r²SCAN+rVV10 single point of a slab in our DFT code, 3 runs (80 to 224 atoms): 18 to 286 s each on 16 vCPUs (AMD EPYC, Intel Xeon)."]}